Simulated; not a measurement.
{"title": "Diffusion of Be through TaB₂, as an interstitial", "series": ["Be in conducting borides, oxides and phosphides, between the sites", "Guests in TaB₂, between the sites"], "method": "Plane-wave PAW DFT in our DFT code, in a neutral periodic cell of the ideal crystal, of fixed size, at 0 K, with no zero-point energy or spin–orbit coupling. The learned potential PET-OMat-S 1.0 proposed starting structures, and gives none of the values. r²SCAN relaxed them with quicker settings: a 2×2×2 k-mesh, a smearing of 0.2 eV, coarser grids, larger cores for a host's late metals, and plane waves that fade out around 390 eV. r²SCAN's energies are single points at those structures, on a 6×6×5 mesh (interpolated from a coarser one) with that cutoff at 390 eV and a search for lower electronic and magnetic states, and are extrapolated from a smearing of 0.1 eV to none. PBEsol, RPBE and optB86b-vdW gave single points on the coarse mesh, with spin only where r²SCAN has moments and with those structures stretched to each one's own lattice, and take r²SCAN's correction for the mesh. Tantalum has 13 valence electrons.", "search": "The potential found 19 forms and tried 84 paths between them. r²SCAN then made 28 relaxations, screened the saddles that could matter by single points, and made 13 climbing-image elastic bands, from bent starts. No saddle's vibrations were calculated. The search lets the guest push out a host atom that stays near, but adds no other defect to the ideal crystal. This is diffusion through the perfect lattice, while in a real film grain boundaries are often much faster.", "definitions": "The migration barrier is the highest saddle of the lowest path found on which the guest can travel without end, over the defect's lowest form. The highest saddle over the guest's own element is the solution energy plus the barrier. The guest comes from hexagonal close-packed Be. A relaxation volume is by how much the defect would swell the crystal at a fixed shape (which the bulk modulus also assumes), and directions are on the conventional cell's three axes.", "known_errors": "Interstitials' barriers in compounds haven't been checked against measurements. In tests, a final mesh 1.6 times as dense moved 9 barriers by 0.01 eV on average (0.4% of their size, and 0.03 eV at most), and 21 vacancies' formation energies by 0.03 eV on average (1.4% of their size, and 0.13 eV at most). Cells of twice the size moved 14 barriers by 0.09 eV on average (3.0% of their size, and 0.39 eV at most), and 12 vacancies' formation energies by 0.07 eV on average (2.3% of their size, and 0.29 eV at most). VASP in our DFT code's place moved 7 barriers by 0.01 eV on average (0.3% of their size, and 0.02 eV at most), and 4 vacancies' formation energies by 0.01 eV on average (0.3% of their size, and 0.02 eV at most). The search can miss a lower path or form. Of 53 routes that a test searched again, twice as hard and with other potentials, 4 ended with a saddle or a resting form over 0.1 eV lower, and 2 with one that much higher, by up to 23% of the barrier. ", "host": {"name": "TaB₂", "structure": "AlB₂ type", "space_group": "P6/mmm (191)", "r²SCAN lattice constants, Å": [3.09, 3.09, 3.304], "r²SCAN bulk modulus, GPa": 315, "supercell": "192 sites, at least 12.36 Å from their images", "formation energy, eV per atom": {"r²SCAN": -0.68, "PBEsol": -0.71, "RPBE": -0.63, "optB86b-vdW": -0.66}, "r²SCAN mean Bader charges, e": {"Ta": 1.53, "B": -0.76}}, "values": {"migration barrier, eV": {"r²SCAN": 2.24, "PBEsol": 1.98, "RPBE": 2.18, "optB86b-vdW": 2.1}, "solution energy, eV": {"r²SCAN": 4.78, "PBEsol": 4.98, "RPBE": 4.53, "optB86b-vdW": 4.68}, "highest saddle over the guest's own element, eV": {"r²SCAN": 7.02, "PBEsol": 6.97, "RPBE": 6.71, "optB86b-vdW": 6.77}, "directions": "That barrier is for travel in all three dimensions.", "with the guest never resting on a host atom's site": {"lowest such form over the lowest of all, eV": {"r²SCAN": 1.65, "PBEsol": 1.44, "RPBE": 1.57, "optB86b-vdW": 1.52}, "migration barrier from that form, eV": {"r²SCAN": 0.59, "PBEsol": 0.54, "RPBE": 0.62, "optB86b-vdW": 0.58}}, "agreement": "r²SCAN, PBEsol, RPBE and optB86b-vdW put the migration barrier from 1.98 to 2.24 eV, a spread of 12% of r²SCAN's value."}, "rates": {"about": "Each is log₁₀ of a rate in s⁻¹, as ν exp(−E/kT) with that functional's energy. ν is 12 THz, the frequency in a sine-shaped well of the limiting hop's r²SCAN height, length and mass. That leaves out the entropy and the number of equivalent hops, which can add two or more decades, and an error of 0.1 eV is 0.75 decades at 400 °C.", "one interstitial's passages over the highest saddle": {"100 °C": {"r²SCAN": -17.2, "PBEsol": -13.7, "RPBE": -16.4, "optB86b-vdW": -15.2}, "400 °C": {"r²SCAN": -3.7, "PBEsol": -1.8, "RPBE": -3.3, "optB86b-vdW": -2.6}, "800 °C": {"r²SCAN": 2.6, "PBEsol": 3.8, "RPBE": 2.8, "optB86b-vdW": 3.2}}}, "the lowest form, in r²SCAN": {"form": "The guest is on a site of B, 0.14 Å from its centre. Empty or shared site: B (1.6 Å from the guest). An atom of B (1.9 Å from the guest) lies off the sites, 1.54 Å from an atom of B. An atom of B (1.9 Å from the guest) lies off the sites, 1.54 Å from an atom of B.", "guest's nearest atoms' distances, Å": {"B": [1.88, 1.88, 1.88, 1.88]}, "guest's moment, μB": 0.0, "relaxation volume, Å³": 14.0, "atoms around the guest (x y z from it, Å)": "B 0.00 -1.71 0.77; B 0.00 -1.71 -0.77; B -1.58 1.02 0.00; B 1.58 1.02 0.00; Ta 0.00 1.94 1.65; Ta 0.00 1.94 -1.65; Ta 1.61 -0.72 1.85; Ta -1.61 -0.72 1.85; Ta 1.61 -0.72 -1.85; Ta -1.61 -0.72 -1.85; B 1.41 -2.47 0.00; B -1.41 -2.47 0.00; B 3.08 0.13 0.00; B -3.08 0.13 0.00; B 1.55 2.81 0.00; B -1.55 2.81 0.00; B 0.00 0.16 3.34; B 0.00 0.16 -3.34; B 3.03 -1.64 0.00; B -3.03 -1.64 0.00"}, "the highest saddle, in r²SCAN": {"on a hop in which": "the guest moves 1.14 Å", "guest's nearest atoms' distances, Å": {"B": [1.71, 1.86, 1.89], "Ta": [2.05, 2.09]}, "guest's Bader charge, e": 1.41, "guest's Bader volume, Å³": 1.8, "guest's moment, μB": 0.0, "relaxation volume, Å³": 12.2, "atoms around the guest (x y z from it, Å)": "B -0.28 -0.31 1.66; B -0.27 -0.22 -1.83; B 1.20 0.59 1.33; Ta -0.38 1.96 -0.46; Ta 1.49 -1.42 -0.38; Ta -1.89 -1.22 -0.32; B -1.76 0.63 1.33; B 1.26 0.65 -1.90; B -0.26 -2.07 1.40; B -1.85 0.69 -1.97; B -0.26 -2.09 -1.97; B 1.23 2.41 1.38; B 2.79 -0.28 1.39; Ta 2.78 1.52 -0.26; B -1.81 2.42 1.38; B 1.27 2.46 -1.98; B 2.82 -0.26 -1.95; Ta -0.29 1.54 3.12; B 1.27 -2.94 1.40"}, "path": {"about": "Energies here are r²SCAN's with the quicker settings, over form A, which is the lowest with the final ones. These hops can be repeated without end, and each round advances the guest by 3.3 Å along [0 0 1] on average.", "forms": {"A": {"energy, eV": 0.0, "form": "The guest is on a site of B, 0.14 Å from its centre. Empty or shared site: B (1.6 Å from the guest). An atom of B (1.9 Å from the guest) lies off the sites, 1.54 Å from an atom of B. An atom of B (1.9 Å from the guest) lies off the sites, 1.54 Å from an atom of B."}, "B": {"energy, eV": 0.71, "form": "The guest is on a site of B, 0.17 Å from its centre. An atom of B (1.9 Å from the guest) lies off the sites, 1.62 Å from an atom of B."}, "C": {"energy, eV": 0.67, "form": "The guest is on a site of B, 0.16 Å from its centre. An atom of B (1.9 Å from the guest) lies off the sites, 1.61 Å from an atom of B."}, "D": {"energy, eV": 1.82, "form": "The guest lies off the sites, 0.93 Å from the nearest."}, "E": {"energy, eV": 1.9, "form": "The guest lies off the sites, 1.55 Å from the nearest."}}, "hops": [{"from": "A", "to": "B", "in which": "an atom of B moves 0.74 Å and an atom of B moves 0.64 Å", "top, eV": 0.8}, {"from": "B", "to": "C", "in which": "an atom of B moves 1.33 Å", "top, eV": 0.88}, {"from": "C", "to": "D", "in which": "an atom of B moves 1.39 Å and the guest moves 1.08 Å", "top, eV": 2.1}, {"from": "D", "to": "E", "in which": "the guest moves 1.14 Å", "top, eV": 2.18}, {"from": "E", "to": "D", "in which": "the guest moves 1.14 Å", "top, eV": 2.18}, {"from": "D", "to": "C", "in which": "an atom of B moves 1.39 Å and the guest moves 1.08 Å", "top, eV": 2.1}, {"from": "C", "to": "B", "in which": "an atom of B moves 1.33 Å", "top, eV": 0.88}, {"from": "B", "to": "A", "in which": "an atom of B moves 0.74 Å and an atom of B moves 0.64 Å", "top, eV": 0.8}]}, "notes_on_the_results": {"doubts": ["In r²SCAN this ideal crystal would gain by forming vacancies at any chemical potentials, so a real one probably differs from it, and nothing is given for an equilibrium."]}, "run_times": ["r²SCAN relaxation of the perfect supercell, in our DFT code (192 atoms): 106 s on 16 vCPUs (AMD EPYC).", "r²SCAN single points at the full cutoff, on the fine mesh with a search for lower electronic states, and on the coarse mesh, in our DFT code (192 atoms): 793 s on 16 vCPUs (AMD EPYC).", "single points in PBEsol, RPBE, optB86b-vdW, in our DFT code (192 atoms): 202 s on 8 vCPUs (AMD EPYC).", "relaxations of a reference crystal or molecule in each functional, in our DFT code, 8 runs (1 to 36 atoms): 5 to 49 s each on 8 vCPUs (AMD EPYC).", "a search for forms and paths with the learned potential PET-OMat-S 1.0, which only proposes structures (193 atoms): 2,892 s on 8 vCPUs (AMD EPYC).", "a stretch of the search for the lowest path, which is many r²SCAN relaxations and elastic bands, in our DFT code (193 atoms): 452 s on one H100.", "r²SCAN single points at the full cutoff, on the fine mesh with a search for lower electronic states, and on the coarse mesh, in our DFT code, 4 runs (193 atoms): 32 to 40 s each on one H100.", "single points in PBEsol, RPBE, optB86b-vdW, in our DFT code (193 atoms): 24 s on one H100."]}